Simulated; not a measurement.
{"formula": "RaAcAgTe3", "space_group": "Cmcm", "property": "electric field gradients and quadrupole couplings", "method": {"name": "r²SCAN+rVV10", "program": "dft", "known_error": "In our tests on 74 crystals, 83 quadrupole couplings of various elements lay typically 10% from the measured ones, and within 25% four times in five, though small ones can be far off."}, "notes": ["The gradients are for atoms at rest. Vzz is the tensor's principal value of largest size. A site's number counts its element's sites in the structure's order.", "Spin–orbit coupling is left out, which can move the gradients at and beside Te. In our tests it moved some heavy elements' by next to nothing, and Bi's in Bi₂Se₃ by over half.", "We haven't compared a gradient at Ra and Ac with measurement, so the known error doesn't cover it.", "The remaining notes are on the crystal's structure and ground state.", "Nearly all the compounds of Ra from which the hull is built are copies of like elements' compounds, so a missing competing phase is likelier than usual.", "r²SCAN+rVV10 puts Cu's and Ag's filled d levels too high, so such a compound's gap is typically 0.6 to 1.1 eV too narrow, and can close.", "With spin–orbit coupling a gap in r²SCAN+rVV10 is usually too narrow, so it needn't be nearer the real one than the gap without."], "values": {"sites": {"Ag": {"Vzz_1e21_V_per_m2": -2.25, "asymmetry": 0.67}, "Ra": {"Vzz_1e21_V_per_m2": -7.3, "asymmetry": 0.06}, "Ac": {"Vzz_1e21_V_per_m2": 2.58, "asymmetry": 0.14, "Vzz_axis": "at 68° to its shortest bond (to Te)"}, "Te1": {"Vzz_1e21_V_per_m2": -16.2, "asymmetry": 0.74}, "Te2": {"Vzz_1e21_V_per_m2": 17.2, "asymmetry": 0.02}}}, "structure": {"cell": {"a": 4.727, "b": 15.344, "c": 12.18}, "sites": [["Ag", "4c", 0, 0.4685, 0.25], ["Ra", "4c", 0, 0.7508, 0.25], ["Ac", "4a", 0, 0, 0], ["Te", "4c", 0, 0.0775, 0.25], ["Te", "8f", 0, 0.3564, 0.0646]], "relaxed_in": "r²SCAN+rVV10", "starting_structure": "a guess, made by putting other elements into another crystal's structure, with its cell estimated from like compounds, by learned potentials and a fit to DFT's volumes"}, "ground_state": {"method": "r²SCAN+rVV10", "program": "dft", "energy_above_hull_meV_per_atom": 0, "magnetic_order": "none"}, "notes_on_the_results": {"notes": ["Among the atoms of Ac, Vzz lies along 2 different directions."]}, "run_times": {"this_property": ["r²SCAN+rVV10 single point with electric field gradients (12 atoms, 96 k-points): 1.7 min on 4 vCPUs (Intel Xeon)."]}}